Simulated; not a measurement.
{"property": "wetting of a surface by a metal: the energies of its first pseudomorphic layers", "metal": "Ti", "substrate": "Ag(100)", "series": ["Whole layers on Ag(100), by the metal", "Whole layers of Ti, by the substrate"], "slab": "The slab was cut from the bulk crystal, and its lowest 2 atoms are held. Its cell has 9 atoms.", "method": "Plane-wave PAW DFT, with a dipole correction, a 17×17 k-mesh and 0.15 eV of Gaussian smearing, from which the energies are extrapolated to none. r²SCAN+rVV10 (cutoff 450 eV) chose the structures. PBEsol (420 eV), rev-vdW-DF2 (420 eV) and RPBE (420 eV) relaxed those again wherever they give a value, with no wider search. Each of these has its own lattice constant. In the DFT code each final energy had a search for lower electronic states with collinear spins, which doesn't try every magnetic order. There is no spin–orbit, zero-point or thermal term, and no vibrations were calculated. The free atom is in each method's lowest state, which needn't be the real atom's.", "search": "Each layer has one atom in the face's smallest cell. It was relaxed from each deep hollow of the best stack so far. Each method then relaxed the best again from a shifted start with no symmetry, while the other places may be saddles. The buried layer began as the first, with its atom and the substrate's top one swapped. The face's smallest cell allows nothing with a longer period, such as a slightly denser or looser layer, a dislocation, a ripple, or an alloy or antiferromagnetic order within a layer, any of which could lie lower. The clean face is unreconstructed too, which favours wetting where the real one reconstructs.", "definitions": "A layer's energy is the best stack's with it less the best without it, for each atom, over the unstrained bulk metal. If the first is negative, a whole layer is lower than large islands on this bare surface, so the metal wets it in equilibrium. If it's positive, this pseudomorphic layer alone doesn't wet.", "known_errors": "This method missed our own mark against measurements. In r²SCAN+rVV10 the first layer's sign gave the observed growth in 29 of 35 pairs, and wrongly said 'wets' in 1 and 'does not wet' in 5, while guessing that metals alone are wetted gets 29. Most of the latter misses are cobalt's. Real growth needn't be in equilibrium, and no nitride or carbide was among those pairs. On twelve of their own faces, metals' layers, which should be zero, were within 0.04 eV of it (about 1% of their cohesive energies). The smallest cell can hold a layer that isn't stable. Growing a stack layer by layer can miss a lower one. ", "layers'_energies_over_the_bulk_metal_eV": {"layer 1": {"r²SCAN+rVV10": 0.68, "PBEsol": 0.81, "rev-vdW-DF2": 0.85, "RPBE": 0.91}, "layer 2": {"r²SCAN+rVV10": -0.49, "PBEsol": -0.64, "rev-vdW-DF2": -0.62, "RPBE": -0.57}, "layer 3": {"r²SCAN+rVV10": 0.18, "PBEsol": 0.16, "rev-vdW-DF2": 0.15, "RPBE": 0.16}}, "agreement_on_the_sign": {"layer 1": "all 4 methods agree", "layer 2": "all 4 methods agree", "layer 3": "all 4 methods agree"}, "first_layer's_change_of_the_surface_energy_J_per_m2": {"r²SCAN+rVV10": 1.31, "PBEsol": 1.57, "rev-vdW-DF2": 1.6, "RPBE": 1.65}, "first_layer's_binding_against_free_atoms_eV": {"r²SCAN+rVV10": 4.2, "PBEsol": 5.02, "rev-vdW-DF2": 4.54, "RPBE": 3.9}, "first_layer_buried_under_the_substrate's_top_layer_over_lying_on_it_eV": {"r²SCAN+rVV10": -0.58, "PBEsol": -0.71, "rev-vdW-DF2": -0.73, "RPBE": -0.76}, "free_atom's_unpaired_electrons": {"r²SCAN+rVV10": 4.0, "PBEsol": 4.0, "rev-vdW-DF2": 3.5, "RPBE": 3.7}, "bulk_metal_cohesive_energy_eV": {"r²SCAN+rVV10": 4.87, "PBEsol": 5.82, "rev-vdW-DF2": 5.38, "RPBE": 4.81}, "in_r²SCAN+rVV10": {"surface_cell_ang": [[2.883, 0.0], [0.0, 2.883]], "bulk_metal": "hcp, with a = 2.928 Å and c = 4.625 Å", "principal_strains_of_the_layers_percent": {"against fcc (100) at the same volume per atom": [-0.4, -0.4]}, "clean_slab": {"work_function_eV": 4.29}, "with 1 layer": {"neighbours_beneath_from_the_first_layer_up": ["4 Ag at 2.86 Å, and straight above Ag at a depth of 4.07 Å"], "bader_charges_from_the_first_layer_up_e": [0.61], "Hirshfeld_moments_from_the_first_layer_up_muB": [1.99], "top_layer's_d_band_centre_within_-10_to_8_eV_of_the_Fermi_level_eV": 0.99, "work_function_eV": 3.98, "atoms_ang": ["Ag 0.000 0.000 2.000", "Ag 1.441 1.441 4.038", "Ag 0.000 0.000 6.085", "Ag 1.441 1.441 8.132", "Ag 0.000 0.000 10.173", "Ag 1.441 1.441 12.216", "Ag 0.000 0.000 14.259", "Ag 1.441 1.441 16.299", "Ag 0.000 0.000 18.355", "Ti 1.441 1.441 20.364"]}, "with 2 layers": {"neighbours_beneath_from_the_first_layer_up": ["4 Ag at 2.93 Å, and straight above Ag at a depth of 4.16 Å", "4 Ti at 2.77 Å, and straight above Ag at a depth of 3.98 Å"], "Hirshfeld_moments_from_the_first_layer_up_muB": [0.36, -0.89], "top_layer's_d_band_centre_within_-10_to_8_eV_of_the_Fermi_level_eV": 1.15, "work_function_eV": 4.08, "atoms_ang": ["Ag 0.000 0.000 2.000", "Ag 1.441 1.441 4.038", "Ag 0.000 0.000 6.084", "Ag 1.442 1.442 8.129", "Ag 0.001 0.001 10.168", "Ag 1.443 1.443 12.210", "Ag 0.002 0.002 14.250", "Ag 1.444 1.444 16.290", "Ag 0.002 0.002 18.346", "Ti 1.444 1.444 20.455", "Ti 2.885 2.885 22.328"]}, "with 3 layers": {"neighbours_beneath_from_the_first_layer_up": ["4 Ag at 2.92 Å, and straight above Ag at a depth of 4.14 Å", "4 Ti at 2.86 Å, and straight above Ag at a depth of 4.09 Å", "1 Ti at 2.81 Å and 3 Ti at 2.82 Å, and straight above Ti at a depth of 3.94 Å"], "Hirshfeld_moments_from_the_first_layer_up_muB": [-0.37, 0.21, -1.02], "top_layer's_d_band_centre_within_-10_to_8_eV_of_the_Fermi_level_eV": 1.24, "work_function_eV": 4.13, "atoms_ang": ["Ag 0.000 0.000 2.000", "Ag 1.441 1.441 4.038", "Ag -0.001 -0.001 6.085", "Ag 1.440 1.440 8.132", "Ag -0.003 -0.003 10.173", "Ag 1.438 1.438 12.218", "Ag -0.004 -0.004 14.261", "Ag 1.436 1.436 16.300", "Ag -0.006 -0.006 18.357", "Ti 1.435 1.435 20.442", "Ti 2.876 2.876 22.442", "Ti 4.317 4.317 24.384"]}, "with the buried layer": {"top_atoms_ang": ["Ag 0.000 0.000 14.258", "Ag 1.441 1.441 16.318", "Ti 0.000 0.000 18.357", "Ag 1.441 1.441 20.357"]}}, "run_times": ["r²SCAN+rVV10 relaxation of a bulk metal in the DFT code, 2 runs (1 to 2 atoms): 8 to 12 s each on 8 vCPUs (AMD EPYC).", "r²SCAN+rVV10 relaxation of a clean slab (9 atoms): 79 s on 16 vCPUs (AMD EPYC).", "r²SCAN+rVV10 relaxation of whole layers, with the search for lower states, in the DFT code, 4 runs (10 to 12 atoms): 264 to 419 s each on 8 vCPUs (AMD EPYC).", "r²SCAN+rVV10 relaxation of whole layers from a shifted start, with no symmetry, in the DFT code, 8 runs (10 to 12 atoms): 97 to 411 s each on 8 vCPUs (AMD EPYC).", "PBEsol relaxation of a bulk metal in the DFT code, 2 runs (1 to 2 atoms): 8 to 9 s each on 8 vCPUs (AMD EPYC).", "PBEsol relaxation of a clean slab (9 atoms): 8 s on 16 vCPUs (AMD EPYC).", "PBEsol relaxation of whole layers, with the search for lower states, in the DFT code, 4 runs (10 to 12 atoms): 115 to 154 s each on 8 vCPUs (AMD EPYC).", "PBEsol relaxation of whole layers from a shifted start, with no symmetry, in the DFT code, 4 runs (10 to 12 atoms): 69 to 211 s each on 8 vCPUs (AMD EPYC, Intel Xeon).", "rev-vdW-DF2 relaxation of a bulk metal in the DFT code, 2 runs (1 to 2 atoms): 6 to 9 s each on 8 vCPUs (AMD EPYC).", "rev-vdW-DF2 relaxation of a clean slab (9 atoms): 9 s on 16 vCPUs (AMD EPYC).", "rev-vdW-DF2 relaxation of whole layers, with the search for lower states, in the DFT code, 4 runs (10 to 12 atoms): 121 to 239 s each on 8 vCPUs (AMD EPYC).", "rev-vdW-DF2 relaxation of whole layers from a shifted start, with no symmetry, in the DFT code, 4 runs (10 to 12 atoms): 46 to 188 s each on 8 vCPUs (AMD EPYC).", "RPBE relaxation of a bulk metal in the DFT code, 2 runs (1 to 2 atoms): 8 to 9 s each on 8 vCPUs (AMD EPYC).", "RPBE relaxation of a clean slab (9 atoms): 9 s on 16 vCPUs (AMD EPYC).", "RPBE relaxation of whole layers, with the search for lower states, in the DFT code, 4 runs (10 to 12 atoms): 92 to 173 s each on 8 vCPUs (AMD EPYC).", "RPBE relaxation of whole layers from a shifted start, with no symmetry, in the DFT code, 4 runs (10 to 12 atoms): 82 to 219 s each on 8 vCPUs (AMD EPYC).", "r²SCAN+rVV10 single point of a clean slab, with the search for lower states, in the DFT code (9 atoms): 64 s on 16 vCPUs (AMD EPYC).", "r²SCAN+rVV10 states of a free atom in the DFT code (1 atoms): 146 s on 8 vCPUs (AMD EPYC).", "PBEsol single point of a clean slab, with the search for lower states, in the DFT code (9 atoms): 35 s on 16 vCPUs (AMD EPYC).", "PBEsol states of a free atom in the DFT code (1 atoms): 24 s on 8 vCPUs (AMD EPYC).", "rev-vdW-DF2 single point of a clean slab, with the search for lower states, in the DFT code (9 atoms): 39 s on 16 vCPUs (AMD EPYC).", "rev-vdW-DF2 states of a free atom in the DFT code (1 atoms): 72 s on 8 vCPUs (AMD EPYC).", "RPBE single point of a clean slab, with the search for lower states, in the DFT code (9 atoms): 39 s on 16 vCPUs (AMD EPYC).", "RPBE states of a free atom in the DFT code (1 atoms): 65 s on 8 vCPUs (AMD EPYC)."]}